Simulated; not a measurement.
{"title": "Ordered monolayers of R–Si(OH)₃ (R = 1H,1H,2H,2H-perfluorodecyl) on hydroxylated α-Al₂O₃(1-102), with 4.1 terminal OH and 4.1 bridging OH per nm²", "method": "Plane-wave PAW DFT in VASP 6.6.1, at 0 K with no vibrations. rev-vdW-DF2 relaxed the structures, and r²SCAN+rVV10, optB88-vdW and BEEF-vdW are single points on those. The three vdW-DFs use VASP's recommended PAW datasets at 500 eV, and r²SCAN+rVV10 harder ones at 600 eV. The single points have real-space projectors, a dipole correction and on a metal a finer mesh of k-points than the relaxations. Smearing is Gaussian, of 0.15 eV on a metal and otherwise 0.03, and energies are extrapolated to none. At each density, rigid molecules with extended chains were packed from random starts, the learned potential PET-MAD-S with D3 relaxed and varied the best of those, and DFT relaxed the lowest few. The free molecule is the lowest of up to four conformers, with its chain extended.", "known_errors": "This kind of calculation missed our marks against measured monolayers, each of which was compared at its measured density, or else at the one with the lowest energy per molecule. For 33 layers the change of work function was off by 0.5 to 0.6 eV (69 to 87%, by the functional), mostly too negative, which is about as poor as guessing one value. Only 8 of those were measured from a clean face, and there rev-vdW-DF2 was off by 0.4 eV (56%). The tilts of 22 were off by 23° (109%), mostly too large. The thicknesses of 13 were off by 18%, and the densities of 18 by 19%, both mostly too small. The energies are unchecked. A second, harder search of 55 random layers found a packing over 0.1 eV lower for 3 of them, by up to 0.3 eV (16%). It moved their changes of work function, which depend strongly on the packing, by about 0.14 eV (12%) on average, and by up to 1.6 eV. Finer k-points moved 16 layers' energies by at most 0.02 eV (0.3% on average). The layer is a perfect crystal with at most three molecules in its cell, on a flat face. So small a cell can space the heads unevenly, which overstates a layer's crowding. A real layer has disordered chains, domains and pinholes, and may rebuild the face, as thiolates do on Cu, Ag and Au by binding adatoms. The search started from the stated form of the head, with acidic protons free to move, so another form may be lower. No barrier to forming the layer, or to its falling apart, was calculated. The energies leave out the entropy that a gas loses on binding, and any solvent, so they don't by themselves say which density forms. Its silanols aren't condensed with each other, as a real silane layer's partly are.", "face": {"name": "hydroxylated α-Al₂O₃(1-102), with 4.1 terminal OH and 4.1 bridging OH per nm²", "made": "The slab was cut from the bulk crystal, with 3 layers of five planes, of which the lowest is held. Water was split on it, at places that were sought with the learned potential PET-MAD and ranked in r²SCAN+rVV10. Its back has the same ending, which is held too. It keeps the lattice constants of r²SCAN+rVV10, and was relaxed again in each layer's own cell.", "known_error": "The values are for the face as it was prepared, unless a doubt says otherwise."}, "molecule": {"formula": "C₁₀H₇F₁₇O₃Si", "smiles": "O[Si](O)(O)CCC(F)(F)C(F)(F)C(F)(F)C(F)(F)C(F)(F)C(F)(F)C(F)(F)C(F)(F)F", "R": "1H,1H,2H,2H-perfluorodecyl"}, "equation": "O–H* + R–Si(OH)₃ → O–Si(OH)₂R* + H₂O", "notation": "* marks what is on the face, and a negative energy is downhill from the clean face and the gas. A tilt is from the face's normal, and the thickness runs from the clean face's highest atom to each molecule's highest, both other than H, and is averaged over the cell's molecules. The change of work function is that of the vacuum level over the face, against that under the slab. It leaves out band bending.", "layers": [{"molecules_per_nm²": 2.74, "area_per_molecule_Å²": 36.5, "molecules_in_the_cell": 2, "k_points": "2×3", "energy_of_the_equation_per_molecule_eV": {"rev-vdW-DF2": -2.49, "r²SCAN+rVV10": -2.83, "optB88-vdW": -3.03, "BEEF-vdW": -2.27}, "energy_per_area_in_rev-vdW-DF2_eV_per_nm²": -6.8, "change_of_work_function_eV": {"rev-vdW-DF2": 0.93, "r²SCAN+rVV10": 0.95, "optB88-vdW": 0.93, "BEEF-vdW": 0.92}, "tilt_of_each_tail_degrees": [46, 42], "thickness_Å": 11.7, "gauche_bonds_within_the_cell's_tails": 0, "each_molecule's_bonds_to_the_face_Å": ["Si–O 1.62, O–Al 1.91", "Si–O 1.64, O–Al 1.94"], "packings_relaxed_with_the_potential": 80, "DFT's_other_packings_above_it_eV_per_molecule": [0.09, 0.31]}], "structure_of_one_layer": {"molecules_per_nm²": 2.74, "cell_Å": [[-5.94, 9.018, 0.0], [-6.614, -2.254, 0.0], [0.0, 0.0, 48.0]], "atoms_Å": ["O -5.80 2.26 1.74 held", "H -5.67 2.85 1.00 held", "O -8.39 2.91 3.03 held", "H -8.78 3.56 2.36 held", "O -6.43 4.76 3.12 held", "Al -6.50 2.91 3.25 held", "Al -5.60 -0.57 3.58 held", "O -6.41 1.12 4.07 held", "O -4.73 3.15 4.11 held", "Al -7.93 0.29 4.81 held", "Al -4.60 1.47 4.88 held", "O -2.81 1.32 5.22 held", "O -4.79 -0.46 5.23 held", "O -9.07 6.66 6.56", "O -7.06 8.48 6.58", "Al -10.58 5.43 6.91", "Al -5.51 -0.20 6.94", "O -2.95 2.60 7.65", "O -7.88 2.35 7.67", "Al -9.51 7.40 8.35", "Al -4.44 1.77 8.38", "O -9.72 5.48 8.72", "O -5.95 0.54 8.74", "O -8.45 0.89 10.11", "O -5.61 8.13 10.08", "Al -10.43 5.71 10.40", "Al -7.07 6.88 10.50", "O -10.30 4.05 11.20", "O -6.86 -0.73 11.24", "Al -7.59 0.98 11.93", "Al -8.57 4.30 12.02", "O -8.62 2.43 12.24", "O -2.49 2.03 12.30", "H -2.20 1.34 12.97", "O -0.74 0.45 13.65", "H -0.86 -0.12 14.43", "O -1.61 0.01 1.74 held", "H -1.49 0.60 1.00 held", "O -4.21 0.65 3.03 held", "H -4.60 1.31 2.36 held", "O -2.25 2.51 3.12 held", "Al -2.32 0.65 3.25 held", "Al -7.36 6.20 3.58 held", "O -8.17 7.89 4.07 held", "O -7.16 -1.36 4.11 held", "Al -9.69 7.05 4.81 held", "Al -6.36 8.23 4.88 held", "O -11.18 5.83 5.22 held", "O -6.55 6.30 5.23 held", "O -4.89 4.41 6.56", "O -9.49 3.97 6.58", "Al -6.39 3.18 6.92", "Al -7.26 6.56 6.95", "O -11.32 7.11 7.64", "O -3.70 0.09 7.66", "Al -5.33 5.14 8.39", "Al -6.20 8.53 8.38", "O -5.54 3.23 8.73", "O -7.70 7.30 8.76", "O -4.30 -1.37 10.05", "O -8.05 3.62 10.10", "Al -6.23 3.50 10.43", "Al -9.52 2.36 10.51", "O -6.11 1.80 11.19", "O -8.62 6.07 11.25", "Al -9.42 7.76 11.71", "Al -4.35 2.03 11.98", "O -4.42 0.17 12.19", "O -10.82 6.56 12.30", "H -10.44 5.88 12.96", "O -9.33 4.78 13.63", "O -9.98 4.52 1.74 held", "H -9.86 5.11 1.00 held", "O -5.96 7.42 3.03 held", "H -6.35 8.07 2.36 held", "O -10.62 7.02 3.12 held", "Al -10.69 5.16 3.25 held", "Al -3.17 3.94 3.58 held", "O -3.98 5.63 4.07 held", "O -8.92 5.40 4.11 held", "Al -5.50 4.80 4.81 held", "Al -8.79 3.72 4.88 held", "O -6.99 3.58 5.22 held", "O -8.98 1.79 5.23 held", "O -7.32 -0.10 6.55", "O -5.31 1.72 6.58", "Al -2.21 0.93 6.92", "Al -3.08 4.31 6.95", "O -7.14 4.85 7.66", "O -5.46 6.85 7.67", "Al -7.77 0.64 8.38", "Al -8.63 4.01 8.39", "O -1.35 0.97 8.73", "O -3.52 5.04 8.76", "O -6.03 5.40 10.11", "O -3.85 1.37 10.08", "Al -2.03 1.25 10.42", "Al -5.36 0.13 10.47", "O -1.93 -0.44 11.22", "O -4.44 3.79 11.25", "Al -5.21 5.50 11.95", "Al -6.09 8.79 12.03", "O -6.20 6.97 12.22", "O -6.71 4.28 12.29", "H -6.41 3.61 12.96", "O -5.02 2.55 13.63", "Si -9.99 3.68 14.63", "O -11.24 2.91 13.74", "O -9.01 2.39 14.99", "C -10.73 4.39 16.19", "C -9.87 5.27 17.12", "C -8.56 4.61 17.50", "F -8.76 3.28 17.82", "F -7.70 4.64 16.41", "C -7.81 5.26 18.70", "F -7.26 6.45 18.27", "F -8.72 5.53 19.68", "C -6.66 4.41 19.32", "F -7.20 3.36 20.00", "F -5.86 3.93 18.33", "C -5.75 5.23 20.33", "F -6.51 6.15 20.98", "F -4.79 5.88 19.61", "C -5.06 4.31 21.40", "F -4.60 3.18 20.79", "F -5.99 3.98 22.34", "C -3.85 5.01 22.12", "F -2.76 4.91 21.31", "F -4.14 6.33 22.31", "C -3.51 4.38 23.51", "F -3.59 3.02 23.42", "F -4.41 4.81 24.43", "C -2.08 4.73 24.04", "F -1.98 4.35 25.33", "F -1.13 4.08 23.33", "F -1.86 6.06 23.96", "H -11.31 1.91 13.91", "H -8.75 2.01 14.11", "H -11.62 4.98 15.88", "H -11.14 3.53 16.76", "H -10.43 5.49 18.04", "H -9.62 6.23 16.64", "Si -5.70 1.45 14.63", "O -6.46 2.17 15.88", "O -6.88 0.64 13.70", "C -4.43 0.36 15.46", "C -3.62 1.27 16.41", "C -2.61 0.51 17.23", "F -3.22 -0.51 17.94", "F -1.66 -0.10 16.41", "C -1.86 1.42 18.26", "F -1.24 2.43 17.57", "F -2.82 1.97 19.07", "C -0.78 0.74 19.16", "F -1.39 -0.22 19.92", "F 0.14 0.13 18.34", "C 0.01 1.70 20.12", "F -0.84 2.63 20.65", "F 0.97 2.35 19.40", "C 0.68 0.91 21.31", "F 1.20 -0.25 20.82", "F -0.28 0.63 22.23", "C 1.84 1.69 22.03", "F 2.95 1.64 21.23", "F 1.47 2.99 22.19", "C 2.19 1.09 23.44", "F 2.05 -0.26 23.42", "F 1.33 1.61 24.36", "C 3.65 1.39 23.92", "F 3.76 1.06 25.22", "F 4.54 0.67 23.21", "F 3.93 2.71 23.78", "H -7.42 2.38 15.77", "H -6.99 -0.42 13.84", "H -4.94 -0.43 16.03", "H -3.77 -0.13 14.72", "H -4.30 1.77 17.11", "H -3.08 2.06 15.86"]}, "run_times": ["rev-vdW-DF2 relaxation of a molecule in VASP, with the learned potential PET-MAD-S choosing the steps, 2 runs (38 atoms): 879 to 1,079 s each on 32 vCPUs (AMD EPYC).", "single points of a molecule in VASP, in rev-vdW-DF2, optB88-vdW, BEEF-vdW (38 atoms): 2,614 s on 32 vCPUs (AMD EPYC).", "single points of a molecule in VASP, in r²SCAN+rVV10 (38 atoms): 759 s on 32 vCPUs (AMD EPYC).", "rev-vdW-DF2 relaxation of a molecule in VASP, with the learned potential PET-MAD-S choosing the steps (3 atoms): 206 s on 8 vCPUs (AMD EPYC).", "single points of a molecule in VASP, in rev-vdW-DF2, optB88-vdW, BEEF-vdW (3 atoms): 410 s on 8 vCPUs (AMD EPYC).", "single points of a molecule in VASP, in r²SCAN+rVV10 (3 atoms): 295 s on 8 vCPUs (AMD EPYC).", "search over packings with the learned potential PET-MAD-S and D3 (178 atoms): 1,679 s on 32 vCPUs (AMD EPYC).", "rev-vdW-DF2 relaxation in VASP, with the learned potential PET-MAD-S choosing the steps, 6 runs (108 to 178 atoms): 531 to 3,414 s each on 32 vCPUs (AMD EPYC, Intel Xeon).", "single points in VASP, in rev-vdW-DF2, optB88-vdW, BEEF-vdW, 2 runs (108 to 178 atoms): 774 to 1,679 s each on 32 vCPUs (Intel Xeon).", "single points in VASP, in r²SCAN+rVV10, 2 runs (108 to 178 atoms): 2,675 to 3,607 s each on 32 vCPUs (AMD EPYC).", "single points in VASP, in rev-vdW-DF2, with spin (178 atoms): 1,394 s on 32 vCPUs (AMD EPYC)."]}